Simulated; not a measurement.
{"material": "P4₂/mnm FeGa₃(001) on I4/mmm Rb₂HgO₂(001)", "family": "junctions of semiconductors and insulators", "design": {"substrate": "Rb2HgO2", "film": "FeGa3", "fit": 1}, "method": "One abrupt interface between two stoichiometric slabs in vacuum, at 0 K, with the film strained to the substrate. Indices are on the axes of each space group's standard setting. Each crystal was relaxed beforehand in r²SCAN+rVV10 in VASP. The learned potential PET-MAD ranked its faces and endings, and with D3 chose the arrangement, and but for magnetic metals and some other magnets set the film's thinning and inner displacements and each slab's far face, which DFT holds as they are. r²SCAN+rVV10 in our DFT code (PAW, 480 eV, dipole correction) relaxed up to 6 Å on each side of the interface, and the same atoms of each slab alone, for up to three pairs of endings. The values are those of the pair with the highest work of separation less the cost of its two cuts, which is the potential's less what the bare slabs gain in DFT. Band edges are those of the unstrained bulk crystals in HSE06, plus any spin–orbit shift from r²SCAN in VASP, lined up by the atoms' potentials in each slab's middle, and followed to the interface along any field there.", "check_against_measurements": {"summary": "The valence offsets were compared with published measurements on 103 pairs, whatever face was measured, and the conduction offsets on 40, many of them derived from measured gaps. They were 0.91 and 0.93 eV off (root mean square). Half of the valence offsets were within 0.38 eV, but 19 missed by over 1 eV, and the worst by 3.9 eV. Sorted afterwards, those with a face that is said to be made neutral by a partly filled plane, or with a warning of a field, did no better than predicting no change, and those with a gap of over 6 eV were about 1.2 eV off. The work and the dipole are unchecked. About a fifth of the library was added after this comparison: most of its magnets, ordered alloys and semimetals, every crystal of over 24 atoms, and those with Pr, Nd or a noble gas.", "properties": {"valence offset": {"bar": "missed, with a mean error in a change of 0.92 eV, against a bar of 0.35 and 1.76 for predicting no change", "least_change_taken_as_resolved": "0.95 eV"}, "conduction offset": {"bar": "missed, with a mean error in a change of 0.70 eV, against a bar of 0.35 and 1.42 for predicting no change", "least_change_taken_as_resolved": "0.95 eV"}}}, "known_limit": "Our DFT code often warns that a k-mesh, which is shifted off Γ, lacks the crystal's symmetry. For 107 bulk crystals with that warning, the HSE06 gaps were within 0.1 eV of VASP's. Its effect on the slabs is untested.", "warnings": ["Nothing tests how far the two crystals would react in time, or whether this interface could be grown. Other faces, endings or oxygen contents can give very different values."], "caution": "Some of these results are doubtful; see the notes after them.", "substrate": {"formula": "Rb2HgO2", "space_group": "I4/mmm", "lattice_lengths_A": [4.087, 4.087, 14.263], "face": "(001)", "cells_in_the_ending": 1, "outer_planes_before_relaxing": "Rb, O at 0.4 Å, Hg at 2.4 Å", "on_the_relaxed_bare_face": "each element's outermost atom lies at a depth of 0.0 Å for Rb, 0.4 Å for O and 2.4 Å for Hg", "hse06_gap_eV": 3.39, "r2scan_rvv10_gap_without_spin_orbit_coupling_eV": 2.46, "spin_orbit_coupling_included": true, "bare_ionisation_energy_eV": 3.67, "bare_electron_affinity_eV": 0.28}, "film": {"formula": "FeGa3", "space_group": "P4_2/mnm", "lattice_lengths_A": [6.168, 6.168, 6.461], "face": "(001)", "cells_in_the_ending": 1, "outer_planes_before_relaxing": "Ga₂, Fe₂Ga₂ at 1.7 Å (the cut goes through a plane of Ga₄, and leaves it partly filled, with Ga₂)", "on_the_relaxed_bare_face": "each element's outermost atom lies at a depth of 0.0 Å for Ga and 1.2 Å for Fe", "note": "The lattice lengths are the unstrained crystal's, and the bare levels the strained film's.", "hse06_gap_eV": 0.92, "r2scan_rvv10_gap_without_spin_orbit_coupling_eV": 0.58, "spin_orbit_coupling_included": true, "bare_ionisation_energy_eV": 4.8, "bare_electron_affinity_eV": 3.88}, "fit": "2 cells of FeGa₃(001) on 5 of Rb₂HgO₂(001), with [1-10] along [2-10], in 83.5 Å² and 187 atoms; the film is strained by +4.8% and +4.8% in the plane and −4.8% along its normal", "values": {"valence_offset_eV": 2.59, "conduction_offset_eV": 0.12, "work_of_separation_J_per_m2": 0.6, "shortest_distance_across_A": 1.82, "interface_dipole_eV": 3.72, "alignment": "between types I and II, as the two conduction edges are nearly level"}, "standard_errors": {}, "definitions": {"valence_offset_eV": "The film's valence edge less the substrate's.", "conduction_offset_eV": "The film's conduction edge less the substrate's.", "work_of_separation_J_per_m2": "The energy to part the interface into two relaxed slabs, with the film still strained.", "shortest_distance_across_A": "The shortest distance between an atom of the substrate and one of the film.", "interface_dipole_eV": "How far joining raises the film's levels against the substrate's, from where a common vacuum level puts them."}, "search": ["the learned potential PET-MAD, with D3's dispersion, relaxed 30 placings of 2 pairs of endings, and has a work of separation of 0.70 J/m² for this one", "Rb₂HgO₂ ends, before relaxing and in one cell of its face, in Rb, O at 0.4 Å, Hg at 2.4 Å", "FeGa₃ ends, before relaxing and in one cell of its face, in Ga₂, Fe₂Ga₂ at 1.7 Å (the cut goes through a plane of Ga₄, and leaves it partly filled, with Ga₂)"], "other_endings": ["in the same DFT with FeGa₃ ending in another arrangement of the same planes, which ranks 0.11 J/m² behind: valence offset +2.39 eV, conduction offset −0.08 eV, dipole +3.41 eV and work of separation 0.53 J/m², with a bare ionisation energy of 4.69 eV for FeGa₃ and Ga–O nearest across (its joined cell's furthest atom, of Ga, moved 0.73 Å; less sure, for next to no gap in the joined cell and states deep in a bare slab's gap)"], "bonding": "shortest distance across 1.82 Å (Ga–O, the film's atom first); contacts within 1.17 times their covalent radii and 0.7 Å of both atoms' shortest: Ga–O 2.4 per nm² at 1.82–1.93 Å, Ga–Rb 7.2 per nm² at 3.28–3.70 Å, Fe–Rb 1.2 per nm² at 4.02 Å", "structure": {"cell_A": [[4.087, 8.174, 0.0], [-8.174, 4.087, 0.0], [0.0, 0.0, 56.0]], "symbols": "Rb O Hg O Rb Rb O Hg O Rb Rb O Hg O Rb Rb O Hg O Rb Rb O Hg O Rb Rb O Hg O Rb Rb O Hg O Rb Rb O Hg O Rb Rb O Hg O Rb Rb O Hg O Rb Rb O Hg O Rb Rb O Hg O Rb Rb O Hg O Rb Rb O Hg O Rb Rb O Hg O Rb Ga Ga Fe Fe Ga Ga Ga Ga Ga Ga Fe Fe Ga Ga Ga Ga Ga Ga Fe Fe Ga Ga Ga Ga Ga Ga Fe Fe Ga Ga Ga Ga Ga Ga Fe Fe Ga Ga Ga Ga Ga Ga Fe Fe Ga Ga Ga Ga Ga Ga Fe Fe Ga Ga Ga Ga Ga Ga Fe Fe Ga Ga Ga Ga Ga Ga Fe Fe Ga Ga Ga Ga Ga Ga Fe Fe Ga Ga Ga Ga Ga Ga Fe Fe Ga Ga Ga Ga Ga Ga Fe Fe Ga Ga Ga Ga Ga Ga Fe Fe Ga Ga Ga Ga Ga Ga Fe Fe Ga Ga Ga Ga", "substrate_atoms": 75, "positions_from_the_learned_potential_A": [[-2.04, 6.14, 6.76], [-4.08, 4.1, 7.26], [-4.08, 4.09, 9.23], [-0.0, 8.17, 11.2], [-2.04, 6.13, 11.6], [-4.09, 4.09, 13.96], [-2.04, 6.13, 14.36], [-2.04, 6.13, 16.34], [-2.04, 6.13, 18.33], [-4.09, 4.09, 18.73], [-2.04, 6.13, 21.09], [-4.05, 4.12, 21.39], [-4.05, 3.95, 23.35], [0.05, 7.8, 25.85], [-2.5, 5.87, 26.26], [-2.04, 10.23, 6.76], [-4.08, 8.19, 7.26], [-4.08, 8.18, 9.23], [-4.09, 4.09, 11.2], [-2.04, 10.22, 11.6], [-4.09, 8.17, 13.96], [-2.04, 10.22, 14.36], [-2.04, 10.22, 16.34], [-2.04, 10.22, 18.33], [-4.09, 8.17, 18.73], [-2.04, 10.22, 21.09], [-4.08, 8.18, 21.41], [-4.14, 8.09, 23.38], [-4.11, 3.76, 25.3], [-2.35, 10.24, 25.53], [-6.12, 6.14, 6.76], [-8.17, 4.1, 7.26], [-8.17, 4.09, 9.23], [-4.09, 8.17, 11.2], [-6.13, 6.13, 11.6], [0.0, 0.0, 13.96], [-6.13, 6.13, 14.36], [-6.13, 6.13, 16.34], [-6.13, 6.13, 18.33], [0.0, 0.0, 18.73], [-6.13, 6.13, 21.09], [4.05, 8.19, 21.37], [3.97, 8.2, 23.33], [-4.17, 8.0, 25.34], [-6.09, 5.85, 25.66], [2.05, 6.14, 6.76], [0.01, 4.1, 7.26], [0.0, 4.09, 9.23], [4.09, 8.17, 11.2], [2.04, 6.13, 11.6], [0.0, 4.09, 13.96], [2.04, 6.13, 14.36], [2.04, 6.13, 16.34], [2.04, 6.13, 18.33], [0.0, 4.09, 18.73], [2.04, 6.13, 21.09], [0.03, 4.13, 22.01], [0.08, 4.17, 23.96], [3.93, 8.2, 25.29], [2.45, 6.1, 26.31], [-2.04, 2.05, 6.76], [0.01, 8.19, 7.26], [0.0, 8.18, 9.23], [-0.0, 4.09, 11.2], [-2.04, 2.04, 11.6], [0.0, 8.17, 13.96], [-2.04, 2.04, 14.36], [-2.04, 2.04, 16.34], [-2.04, 2.04, 18.33], [0.0, 8.17, 18.73], [-2.04, 2.04, 21.09], [0.02, 8.19, 21.88], [0.0, 8.03, 23.81], [0.03, 4.15, 26.0], [-2.0, 2.02, 25.98], [2.96, 6.46, 49.16], [0.87, 4.79, 49.24], [-3.19, 10.33, 48.04], [-0.63, 9.04, 47.9], [-2.67, 2.07, 48.16], [-0.86, 6.66, 48.21], [-0.47, 2.25, 46.63], [0.81, 4.75, 46.49], [3.48, 7.0, 46.41], [0.98, 8.18, 46.44], [1.58, 6.33, 44.93], [-1.23, 0.73, 44.94], [-2.87, 2.51, 45.0], [-0.86, 6.62, 45.01], [0.97, 8.24, 43.49], [3.47, 7.01, 43.49], [0.8, 4.78, 43.33], [-0.44, 2.29, 43.33], [-3.15, 10.31, 41.87], [-0.58, 9.02, 41.87], [-2.89, 2.51, 41.87], [-0.83, 6.6, 41.88], [-0.44, 2.29, 40.41], [0.79, 4.78, 40.41], [3.46, 7.01, 40.26], [0.97, 8.25, 40.25], [1.57, 6.33, 38.79], [-1.22, 0.74, 38.79], [-2.88, 2.52, 38.8], [-0.85, 6.6, 38.8], [0.97, 8.24, 37.34], [3.47, 7.01, 37.33], [0.8, 4.78, 37.17], [-0.44, 2.29, 37.18], [-3.15, 10.31, 35.71], [-0.58, 9.02, 35.72], [-2.89, 2.51, 35.72], [-0.83, 6.6, 35.72], [-0.44, 2.29, 34.26], [0.79, 4.78, 34.26], [3.46, 7.01, 34.1], [0.97, 8.25, 34.09], [1.59, 6.34, 32.65], [-1.22, 0.72, 32.65], [-2.86, 2.53, 32.57], [-0.85, 6.57, 32.56], [1.0, 8.26, 31.13], [3.42, 6.96, 31.12], [0.88, 4.78, 31.0], [-0.43, 2.25, 31.0], [-3.14, 10.23, 29.66], [-0.56, 9.07, 29.58], [-2.79, 2.55, 29.49], [-0.83, 6.55, 29.5], [0.22, 3.85, 27.83], [-0.24, 8.35, 27.53], [-3.17, 4.42, 49.16], [-5.26, 2.75, 49.24], [-1.14, 4.2, 48.04], [1.42, 2.91, 47.9], [-4.71, 8.2, 48.16], [-7.0, 4.62, 48.21], [-2.52, 8.38, 46.63], [-5.32, 2.71, 46.49], [-2.65, 4.96, 46.41], [-5.15, 6.14, 46.44], [-4.55, 4.29, 44.93], [-3.27, 6.86, 44.94], [-4.91, 8.64, 45.0], [-6.99, 4.58, 45.01], [-5.16, 6.2, 43.49], [-2.66, 4.97, 43.49], [-5.33, 2.73, 43.33], [-2.48, 8.42, 43.33], [-1.11, 4.18, 41.87], [-6.71, 6.97, 41.87], [-4.93, 8.64, 41.87], [-6.96, 4.55, 41.88], [-2.48, 8.42, 40.41], [-5.34, 2.73, 40.41], [-2.67, 4.96, 40.26], [-5.16, 6.2, 40.25], [-4.56, 4.29, 38.79], [-3.26, 6.87, 38.79], [-4.93, 8.65, 38.8], [-6.98, 4.56, 38.8], [-5.16, 6.2, 37.34], [-2.66, 4.97, 37.33], [-5.33, 2.73, 37.17], [-2.48, 8.42, 37.18], [-1.11, 4.18, 35.71], [-6.71, 6.97, 35.72], [-4.93, 8.64, 35.72], [-6.96, 4.55, 35.72], [-2.48, 8.42, 34.26], [-5.34, 2.73, 34.26], [-2.67, 4.96, 34.1], [-5.16, 6.2, 34.09], [-4.57, 4.29, 32.66], [-3.27, 6.86, 32.66], [-4.88, 8.68, 32.59], [-7.0, 4.56, 32.58], [-5.2, 6.26, 31.29], [-2.74, 4.98, 31.1], [-1.33, 10.86, 31.16], [-2.5, 8.31, 30.93], [-1.04, 4.19, 29.73], [-6.68, 6.92, 29.56], [-4.89, 8.58, 29.38], [-7.48, 4.43, 29.33], [-5.31, 2.91, 28.5], [-5.1, 5.42, 28.8]], "relaxed_positions_A": [[-2.04, 6.14, 6.76], [-4.08, 4.1, 7.26], [-4.08, 4.09, 9.23], [0.0, 8.17, 11.2], [-2.04, 6.13, 11.6], [-4.09, 4.09, 13.96], [-2.04, 6.13, 14.36], [-2.04, 6.13, 16.34], [-2.04, 6.13, 18.33], [-4.09, 4.09, 18.73], [-2.04, 6.13, 21.09], [-4.06, 4.12, 21.35], [-4.07, 3.94, 23.31], [-0.05, 7.86, 25.77], [-2.47, 5.85, 26.29], [-2.04, 10.23, 6.76], [-4.08, 8.19, 7.26], [-4.08, 8.18, 9.23], [-4.09, 4.09, 11.2], [-2.04, 10.22, 11.6], [-4.09, 8.17, 13.96], [-2.04, 10.22, 14.36], [-2.04, 10.22, 16.34], [-2.04, 10.22, 18.33], [-4.09, 8.17, 18.73], [-2.04, 10.22, 21.09], [-4.08, 8.18, 21.37], [-4.13, 8.09, 23.34], [-4.13, 3.73, 25.25], [-2.38, 10.24, 25.6], [-6.12, 6.14, 6.76], [-8.17, 4.1, 7.26], [-8.17, 4.09, 9.23], [-4.09, 8.17, 11.2], [-6.13, 6.13, 11.6], [0.0, 0.0, 13.96], [-6.13, 6.13, 14.36], [-6.13, 6.13, 16.34], [-6.13, 6.13, 18.33], [0.0, 0.0, 18.73], [-6.13, 6.13, 21.09], [4.06, 8.17, 21.34], [3.95, 8.18, 23.3], [-4.17, 8.01, 25.28], [-6.12, 5.87, 25.67], [2.05, 6.14, 6.76], [0.01, 4.1, 7.26], [0.0, 4.09, 9.23], [4.09, 8.17, 11.2], [2.04, 6.13, 11.6], [0.0, 4.09, 13.96], [2.04, 6.13, 14.36], [2.04, 6.13, 16.34], [2.04, 6.13, 18.33], [0.0, 4.09, 18.73], [2.04, 6.13, 21.09], [0.01, 4.12, 21.91], [0.06, 4.14, 23.88], [3.87, 8.18, 25.25], [2.37, 6.06, 26.39], [-2.04, 2.05, 6.76], [0.01, 8.19, 7.26], [0.0, 8.18, 9.23], [0.0, 4.09, 11.2], [-2.04, 2.04, 11.6], [0.0, 8.17, 13.96], [-2.04, 2.04, 14.36], [-2.04, 2.04, 16.34], [-2.04, 2.04, 18.33], [0.0, 8.17, 18.73], [-2.04, 2.04, 21.09], [0.02, 8.2, 21.79], [-0.02, 8.04, 23.75], [0.04, 4.08, 25.92], [-2.02, 2.01, 26.03], [2.99, 6.47, 49.14], [0.91, 4.8, 49.22], [-3.16, 10.34, 48.02], [-0.59, 9.04, 47.87], [-2.64, 2.08, 48.14], [-0.83, 6.66, 48.19], [-0.44, 2.25, 46.61], [0.84, 4.76, 46.47], [3.51, 7.01, 46.38], [1.02, 8.19, 46.42], [1.61, 6.34, 44.91], [-1.2, 0.73, 44.91], [-2.84, 2.52, 44.98], [-0.83, 6.63, 44.99], [1.01, 8.25, 43.47], [3.5, 7.02, 43.46], [0.83, 4.78, 43.3], [-0.41, 2.3, 43.31], [-3.12, 10.32, 41.85], [-0.54, 9.02, 41.85], [-2.86, 2.52, 41.85], [-0.8, 6.6, 41.85], [-0.41, 2.29, 40.39], [0.83, 4.78, 40.39], [3.49, 7.01, 40.23], [1.0, 8.25, 40.22], [1.61, 6.34, 38.77], [-1.19, 0.74, 38.77], [-2.85, 2.53, 38.78], [-0.82, 6.61, 38.78], [1.01, 8.25, 37.32], [3.5, 7.02, 37.31], [0.83, 4.78, 37.15], [-0.41, 2.3, 37.16], [-3.12, 10.32, 35.69], [-0.54, 9.02, 35.7], [-2.86, 2.52, 35.7], [-0.8, 6.6, 35.7], [-0.41, 2.29, 34.24], [0.83, 4.78, 34.23], [3.49, 7.01, 34.08], [1.0, 8.25, 34.07], [1.62, 6.35, 32.61], [-1.2, 0.73, 32.6], [-2.79, 2.56, 32.58], [-0.82, 6.56, 32.58], [1.02, 8.26, 31.11], [3.46, 6.98, 31.11], [0.87, 4.79, 30.96], [-0.39, 2.29, 30.95], [-3.06, 10.22, 29.63], [-0.59, 9.09, 29.55], [-2.76, 2.57, 29.5], [-0.82, 6.55, 29.53], [0.19, 3.81, 27.82], [-0.27, 8.37, 27.51], [-3.14, 4.42, 49.14], [-5.22, 2.75, 49.22], [-1.11, 4.2, 48.02], [1.45, 2.91, 47.87], [-4.68, 8.21, 48.14], [-6.96, 4.62, 48.19], [-2.48, 8.38, 46.61], [-5.29, 2.71, 46.47], [-2.62, 4.97, 46.38], [-5.11, 6.14, 46.42], [-4.52, 4.29, 44.91], [-3.24, 6.86, 44.91], [-4.88, 8.65, 44.98], [-6.96, 4.58, 44.99], [-5.12, 6.2, 43.47], [-2.63, 4.97, 43.46], [-5.3, 2.74, 43.3], [-2.45, 8.43, 43.31], [-1.08, 4.19, 41.85], [-6.68, 6.98, 41.85], [-4.9, 8.65, 41.85], [-6.93, 4.56, 41.85], [-2.45, 8.42, 40.39], [-5.3, 2.74, 40.39], [-2.64, 4.97, 40.23], [-5.13, 6.21, 40.22], [-4.53, 4.29, 38.77], [-3.23, 6.87, 38.77], [-4.89, 8.66, 38.78], [-6.95, 4.56, 38.78], [-5.12, 6.2, 37.32], [-2.63, 4.97, 37.31], [-5.3, 2.74, 37.15], [-2.45, 8.43, 37.16], [-1.08, 4.19, 35.69], [-6.68, 6.98, 35.7], [-4.9, 8.65, 35.7], [-6.93, 4.56, 35.7], [-2.45, 8.42, 34.24], [-5.3, 2.74, 34.23], [-2.64, 4.97, 34.08], [-5.13, 6.21, 34.07], [-4.54, 4.29, 32.64], [-3.25, 6.86, 32.65], [-4.87, 8.68, 32.62], [-6.98, 4.6, 32.6], [-5.18, 6.26, 31.27], [-2.76, 5.02, 31.06], [-1.33, 10.89, 31.17], [-2.51, 8.28, 30.9], [-1.07, 4.22, 29.68], [-6.62, 6.92, 29.5], [-4.92, 8.62, 29.49], [-7.44, 4.46, 29.34], [-5.27, 2.96, 28.52], [-5.05, 5.45, 28.74]], "largest_force_eV_per_A": 0.055}, "notes_on_the_results": {"warnings": ["Alone, the slab of FeGa₃ has states deep in its gap, as a face that isn't fully reconstructed does. Its bare levels, the dipole and the work may therefore be far from a real surface's, and so may the line-up where the crystals hardly bond.", "The joined cell has rearranged, moving an atom of Ga in FeGa₃ by 1.3 Å, and another search could end elsewhere."]}, "run_times": ["structure search with the learned potential PET-MAD and D3 (187 atoms): 395 s on 16 vCPUs (Intel Xeon).", "r²SCAN+rVV10 potentials and edges of a bulk crystal in our DFT code, 2 runs (5 to 16 atoms): 5 to 7 s each on 16 vCPUs (AMD EPYC).", "HSE06 band edges of a bulk crystal in our DFT code (5 atoms): 8 s on 16 vCPUs (AMD EPYC).", "HSE06 band edges of a bulk crystal in our DFT code (16 atoms): 9 s on 60 vCPUs (AMD EPYC).", "r²SCAN+rVV10 relaxation of a slab in our DFT code (187 atoms): 4,081 s on 16 vCPUs (AMD EPYC).", "r²SCAN+rVV10 single point of a slab in our DFT code, 5 runs (75 to 187 atoms): 54 to 356 s each on 16 vCPUs (Intel Xeon).", "r²SCAN+rVV10 relaxation of a slab in our DFT code, 4 runs (75 to 187 atoms): 88 to 725 s each on 16 vCPUs (Intel Xeon)."]}